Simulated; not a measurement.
{"title": "Ordered monolayers of R–PO(OH)₂ (R = 11-hydroxyundecyl) on bare rutile TiO₂(110)", "method": "Plane-wave PAW DFT in VASP 6.6.1, at 0 K with no vibrations. rev-vdW-DF2 relaxed the structures, and r²SCAN+rVV10, optB88-vdW and BEEF-vdW are single points on those. The three vdW-DFs use VASP's recommended PAW datasets at 500 eV, and r²SCAN+rVV10 harder ones at 600 eV. The single points have real-space projectors, a dipole correction and on a metal a finer mesh of k-points than the relaxations. Smearing is Gaussian, of 0.15 eV on a metal and otherwise 0.03, and energies are extrapolated to none. At each density, rigid molecules with extended chains were packed from random starts, the learned potential PET-MAD-S with D3 relaxed and varied the best of those, and DFT relaxed the lowest few. The free molecule is the lowest of up to four conformers, with its chain extended. A second search on the potential began from the lowest arrangements of the heads and their protons that it had found with ethyl tails.", "known_errors": "This kind of calculation missed our marks against measured monolayers, each of which was compared at its measured density, or else at the one with the lowest energy per molecule. For 33 layers the change of work function was off by 0.5 to 0.6 eV (69 to 87%, by the functional), mostly too negative, which is about as poor as guessing one value. Only 8 of those were measured from a clean face, and there rev-vdW-DF2 was off by 0.4 eV (56%). The tilts of 22 were off by 23° (109%), mostly too large. The thicknesses of 13 were off by 18%, and the densities of 18 by 19%, both mostly too small. The energies are unchecked. A second, harder search of 55 random layers found a packing over 0.1 eV lower for 3 of them, by up to 0.3 eV (16%). It moved their changes of work function, which depend strongly on the packing, by about 0.14 eV (12%) on average, and by up to 1.6 eV. Finer k-points moved 16 layers' energies by at most 0.02 eV (0.3% on average). The layer is a perfect crystal with at most three molecules in its cell, on a flat face. So small a cell can space the heads unevenly, which overstates a layer's crowding. A real layer has disordered chains, domains and pinholes, and may rebuild the face, as thiolates do on Cu, Ag and Au by binding adatoms. The search started from the stated form of the head, with acidic protons free to move, so another form may be lower. No barrier to forming the layer, or to its falling apart, was calculated. The energies leave out the entropy that a gas loses on binding, and any solvent, so they don't by themselves say which density forms. ", "face": {"name": "bare rutile TiO₂(110)", "made": "The slab was cut from the bulk crystal, with 3 trilayers, of which the lowest is held. Its back has split water, which stands in for the crystal below. It keeps the lattice constants of r²SCAN+rVV10, and was relaxed again in each layer's own cell.", "caveat": "Binding on this face swings with the number of layers. On the bare slab, split water is bound about 0.1 eV (8%) more strongly than the mean for six and seven layers, and NH₃ within 2% of it. The slab's highest filled level lies in its lower half, about 0.3 eV inside the upper half's gap."}, "molecule": {"formula": "C₁₁H₂₅O₄P", "smiles": "OP(=O)(O)CCCCCCCCCCCO", "R": "11-hydroxyundecyl"}, "equation": "R–PO(OH)₂ → RPO₃H* + H*", "notation": "* marks what is on the face, and a negative energy is downhill from the clean face and the gas. The H* is on one of the face's anions. A tilt is from the face's normal, and the thickness runs from the clean face's highest atom to each molecule's highest, both other than H, and is averaged over the cell's molecules. The change of work function is that of the vacuum level over the face, against that under the slab. It leaves out band bending.", "layers": [{"molecules_per_nm²": 5.23, "area_per_molecule_Å²": 19.1, "molecules_in_the_cell": 2, "k_points": "3×3", "energy_of_the_equation_per_molecule_eV": {"rev-vdW-DF2": -2.85, "r²SCAN+rVV10": -3.01, "optB88-vdW": -3.38, "BEEF-vdW": -2.11}, "energy_per_area_in_rev-vdW-DF2_eV_per_nm²": -14.9, "change_of_work_function_eV": {"rev-vdW-DF2": -0.24, "r²SCAN+rVV10": -0.22, "optB88-vdW": -0.23, "BEEF-vdW": -0.15}, "tilt_of_each_tail_degrees": [16, 20], "thickness_Å": 16.9, "gauche_bonds_within_the_cell's_tails": 0, "each_molecule's_bonds_to_the_face_Å": ["O–Ti 1.94, O–Ti 2.41", "none"], "packings_relaxed_with_the_potential": 476, "DFT's_other_packings_above_it_eV_per_molecule": [0.0, 0.04], "notes_on_the_results": {"doubts": ["Not every molecule has a bond to the face, going by distances.", "Protons moved as it relaxed. In each cell the molecules have given 1 to the face, where by the equation they give 2. The values are of the relaxed structure."]}}, {"molecules_per_nm²": 3.49, "area_per_molecule_Å²": 28.7, "molecules_in_the_cell": 2, "k_points": "2×3", "energy_of_the_equation_per_molecule_eV": {"rev-vdW-DF2": -3.35, "r²SCAN+rVV10": -3.63, "optB88-vdW": -3.89, "BEEF-vdW": -2.52}, "energy_per_area_in_rev-vdW-DF2_eV_per_nm²": -11.7, "change_of_work_function_eV": {"rev-vdW-DF2": -1.62, "r²SCAN+rVV10": -1.64, "optB88-vdW": -1.62, "BEEF-vdW": -1.56}, "tilt_of_each_tail_degrees": [52, 52], "thickness_Å": 11.1, "gauche_bonds_within_the_cell's_tails": 0, "each_molecule's_bonds_to_the_face_Å": ["O–Ti 2.12, O–Ti 2.14", "O–Ti 1.99"], "packings_relaxed_with_the_potential": 480, "DFT's_other_packings_above_it_eV_per_molecule": [0.08, 0.14], "notes_on_the_results": {"doubts": ["Protons moved as it relaxed. In each cell the molecules have given 1 to the face, where by the equation they give 2. The values are of the relaxed structure."]}}, {"molecules_per_nm²": 2.61, "area_per_molecule_Å²": 38.3, "molecules_in_the_cell": 1, "k_points": "3×3", "energy_of_the_equation_per_molecule_eV": {"rev-vdW-DF2": -3.45, "r²SCAN+rVV10": -3.75, "optB88-vdW": -3.98, "BEEF-vdW": -2.68}, "energy_per_area_in_rev-vdW-DF2_eV_per_nm²": -9.0, "change_of_work_function_eV": {"rev-vdW-DF2": -0.43, "r²SCAN+rVV10": -0.42, "optB88-vdW": -0.42, "BEEF-vdW": -0.36}, "tilt_of_each_tail_degrees": [62], "thickness_Å": 8.9, "gauche_bonds_within_the_cell's_tails": 0, "each_molecule's_bonds_to_the_face_Å": ["O–Ti 1.99, O–Ti 2.10"], "packings_relaxed_with_the_potential": 240, "DFT's_other_packings_above_it_eV_per_molecule": [0.0, 0.06]}], "between_the_densities": {"molecules_per_nm²_with_the_lowest_energy_per_molecule": {"rev-vdW-DF2": 2.61, "r²SCAN+rVV10": 2.61, "optB88-vdW": 2.61, "BEEF-vdW": 2.61}, "one_density_is_within_0.05_eV_of_the_lowest_in_every_method": true, "energy_of_each_added_molecule_eV": {"from 2.61 to 3.49 per nm²": {"rev-vdW-DF2": -3.0, "r²SCAN+rVV10": -3.3, "optB88-vdW": -3.6, "BEEF-vdW": -2.1}, "from 3.49 to 5.23 per nm²": {"rev-vdW-DF2": -1.8, "r²SCAN+rVV10": -1.8, "optB88-vdW": -2.4, "BEEF-vdW": -1.3}}, "note": "An added molecule's energy is a small difference between two layers, which magnifies their errors several times."}, "structure_of_one_layer": {"molecules_per_nm²": 3.49, "cell_Å": [[-8.591, 1.743, 0.0], [1.449, -6.973, 0.0], [0.0, 0.0, 48.0]], "atoms_Å": ["O -8.49 1.58 1.39 held", "H -6.45 -4.73 1.00 held", "O -4.30 0.87 2.00 held", "H -3.32 -5.46 1.43 held", "Ti -4.76 -3.49 3.27 held", "Ti -1.66 -5.23 3.27 held", "O -1.94 0.15 3.27 held", "O -2.82 -3.64 3.27 held", "O -4.30 0.87 4.54 held", "O -8.56 1.72 5.31", "Ti -4.28 0.85 6.57", "Ti -3.55 -2.64 6.54", "O -2.39 -4.22 6.58", "O -0.89 -6.28 6.52", "O -8.59 1.76 7.88", "O -4.27 0.83 8.53", "Ti -8.56 1.69 9.80", "Ti -1.62 -5.31 9.77", "O -1.92 0.10 9.88", "O -2.78 -3.68 9.78", "O -4.22 0.86 11.08", "O -4.66 -3.65 1.39 held", "H -4.07 -2.98 1.00 held", "O -0.47 -4.36 2.00 held", "H -0.94 -3.72 1.43 held", "Ti -2.38 -1.74 3.27 held", "Ti 0.72 -3.49 3.27 held", "O -6.70 -3.33 3.27 held", "O -0.44 -1.90 3.27 held", "O -0.47 -4.36 4.54 held", "O -4.73 -3.51 5.32", "Ti -0.44 -4.38 6.62", "Ti -1.16 -0.88 6.53", "O -0.00 -2.48 6.58", "O -7.09 -2.78 6.52", "O -4.76 -3.49 7.88", "O -0.38 -4.44 8.53", "Ti -4.72 -3.53 9.83", "Ti -7.74 -1.73 9.88", "O -6.68 -3.39 9.96", "O -0.37 -1.94 9.76", "O -0.50 -4.30 11.14", "O -2.28 -1.90 1.39 held", "H -1.69 -1.24 1.00 held", "O -6.68 -0.87 2.00 held", "H -7.15 -0.23 1.43 held", "Ti 0.00 0.00 3.27 held", "Ti -5.49 0.00 3.27 held", "O -4.32 -1.59 3.27 held", "O -5.20 -5.38 3.27 held", "O -6.68 -0.87 4.54 held", "O -2.35 -1.77 5.31", "Ti -6.65 -0.89 6.62", "Ti -5.93 -4.37 6.56", "O -6.22 1.01 6.57", "O -4.71 -1.04 6.53", "O -2.37 -1.75 7.86", "O -6.61 -0.94 8.54", "Ti -2.34 -1.83 9.76", "Ti -5.41 -0.00 9.99", "O -4.26 -1.64 9.93", "O -5.19 -5.43 9.86", "O -6.63 -0.90 11.12", "O -2.53 0.30 12.99", "P -1.45 -0.79 12.66", "O -2.05 -1.96 11.86", "O -0.21 -0.19 11.92", "C -0.93 -1.25 14.32", "C 0.07 -2.40 14.46", "C 0.33 -2.71 15.94", "C 1.26 -3.90 16.14", "C 1.47 -4.30 17.60", "C 2.39 -5.52 17.73", "C 2.63 -5.98 19.17", "C 3.57 -7.17 19.26", "C 3.87 -7.63 20.69", "C 4.91 -8.75 20.74", "C 5.30 -9.16 22.16", "O 6.45 -10.01 22.19", "H -1.01 -3.63 11.65", "H -1.86 -1.47 14.88", "H -0.51 -0.33 14.76", "H 1.01 -2.15 13.95", "H -0.31 -3.31 13.96", "H 0.75 -1.82 16.43", "H -0.64 -2.92 16.44", "H 2.24 -3.67 15.68", "H 0.87 -4.77 15.58", "H 1.90 -3.45 18.17", "H 0.49 -4.53 18.07", "H 1.96 -6.36 17.15", "H 3.37 -5.29 17.27", "H 3.05 -5.14 19.76", "H 1.66 -6.24 19.65", "H 3.15 -8.02 18.68", "H 4.53 -6.92 18.76", "H 4.23 -6.76 21.28", "H 2.93 -7.96 21.18", "H 5.82 -8.41 20.21", "H 4.55 -9.64 20.19", "H 4.48 -9.71 22.64", "H 5.48 -8.25 22.77", "H 7.25 -9.44 22.18", "O -4.59 -3.64 11.81", "P -5.04 -3.10 13.16", "O -5.20 -1.54 13.20", "O -6.41 -3.74 13.55", "C -3.84 -3.50 14.42", "C -3.81 -4.99 14.79", "C -2.67 -5.27 15.77", "C -2.64 -6.70 16.30", "C -1.51 -6.92 17.30", "C -1.48 -8.33 17.90", "C -0.37 -8.54 18.94", "C -0.40 -9.94 19.53", "C 0.70 -10.21 20.56", "C 0.66 -11.66 21.05", "C 1.74 -12.01 22.05", "O 1.62 -13.42 22.35", "H -5.81 -1.21 12.44", "H -4.05 -2.88 15.30", "H -2.87 -3.19 14.01", "H -3.67 -5.61 13.88", "H -4.78 -5.28 15.24", "H -1.71 -5.04 15.28", "H -2.76 -4.57 16.63", "H -2.53 -7.39 15.44", "H -3.61 -6.94 16.78", "H -0.54 -6.70 16.82", "H -1.61 -6.18 18.13", "H -2.46 -8.55 18.37", "H -1.36 -9.07 17.09", "H 0.61 -8.35 18.47", "H -0.48 -7.79 19.75", "H -1.38 -10.11 20.01", "H -0.31 -10.68 18.71", "H 1.69 -9.99 20.11", "H 0.59 -9.52 21.41", "H 0.77 -12.34 20.18", "H -0.33 -11.86 21.49", "H 1.61 -11.42 22.98", "H 2.74 -11.80 21.63", "H 2.32 -13.67 22.98", "H -3.23 0.51 12.27", "H -6.77 -4.40 12.82"]}, "run_times": ["rev-vdW-DF2 relaxation of a molecule in VASP, with the learned potential PET-MAD-S choosing the steps, 4 runs (41 atoms): 391 to 635 s each on 32 vCPUs (AMD EPYC).", "single points of a molecule in VASP, in rev-vdW-DF2, optB88-vdW, BEEF-vdW (41 atoms): 490 s on 32 vCPUs (AMD EPYC).", "single points of a molecule in VASP, in r²SCAN+rVV10 (41 atoms): 431 s on 32 vCPUs (AMD EPYC).", "search over packings with the learned potential PET-MAD-S and D3, 20 runs (68 to 145 atoms): 618 to 1,889 s each on 32 vCPUs (AMD EPYC, Intel Xeon).", "rev-vdW-DF2 relaxation in VASP, with the learned potential PET-MAD-S choosing the steps, 12 runs (63 to 145 atoms): 563 to 1,986 s each on 32 vCPUs (AMD EPYC, Intel Xeon).", "rev-vdW-DF2 relaxation in VASP, with the learned potential PET-MAD-S choosing the steps, 4 runs (42 atoms): 853 to 1,491 s each on 16 vCPUs (AMD EPYC).", "single points in VASP, in rev-vdW-DF2, optB88-vdW, BEEF-vdW, 4 runs (63 to 145 atoms): 504 to 917 s each on 32 vCPUs (AMD EPYC, Intel Xeon).", "single points in VASP, in r²SCAN+rVV10, 5 runs (42 to 145 atoms): 709 to 2,252 s each on 32 vCPUs (AMD EPYC, Intel Xeon).", "single points in VASP, in rev-vdW-DF2, with spin, 3 runs (83 to 145 atoms): 630 to 1,230 s each on 32 vCPUs (AMD EPYC, Intel Xeon).", "single points in VASP, in rev-vdW-DF2, optB88-vdW, BEEF-vdW (42 atoms): 888 s on 16 vCPUs (AMD EPYC).", "search over packings with the learned potential PET-MAD-S and D3, 10 runs (55 to 83 atoms): 195 to 540 s each on 16 vCPUs (AMD EPYC, Intel Xeon)."]}